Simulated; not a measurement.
{"title": "Diffusion of C through Ti, as an interstitial", "series": ["C in elemental metals, between the sites", "Light impurities in Ti, between the sites"], "method": "Plane-wave PAW DFT in VASP 6.6.1, in a neutral periodic cell of the ideal crystal, of fixed size, with no spin–orbit coupling. The supercells have no spin, though PBEsol tested the guest's main structures for a moment. The learned potentials PET-OMat-S 1.0 and PET-MAD-S 1.6 proposed structures and shaped the optimiser's steps, and give none of the values. r²SCAN relaxed them with quicker settings: a coarse 2×2×2 k-mesh, a smearing of 0.2 eV, a cutoff of 400 eV, and softer PAW datasets, some with fewer semicore shells. Those also gave the guest's force constants, by central differences with the host held still. Its final energies are single points at 500 eV, with the recommended or harder datasets, on a 5×5×4 mesh in the coarse mesh's density (Harris's energy), extrapolated from a smearing of 0.1 eV to none. For those each structure was given any symmetry that it had within 0.1 Å, and stretched to those datasets' lattice, which was relaxed at 800 eV. r²SCAN+rVV10, PBEsol and RPBE gave single points at those structures on the coarse mesh, stretched to each one's own lattice (for r²SCAN+rVV10 only to first order, by the pressure), and take r²SCAN's correction for the mesh and its force constants. Each relaxed its own gases and elements.", "search": "Between them the potentials found 8 forms and tried 74 paths. r²SCAN's runs on those that could matter numbered 10 for single points, 1 for relaxations and 2 for searches for saddles. Each new saddle that converged was followed down to its ends. Twenty random cases were searched again, harder and from another seed but with the same potentials. They gave no path that was over 0.02 eV (1%) lower. The guest may push out a host atom that stays near, but the crystal has no other defect. In a real film, grain boundaries are often much faster than the lattice.", "definitions": "A migration barrier is the highest saddle of the lowest path found on which the guest can travel without end in those directions, over its lowest form. Directions are on the conventional cell's three axes. The diffusivity is a lone interstitial's, from harmonic transition-state theory for each hop found, summed over the crystal's network of them. It counts only the guest's own vibrations, and leaves out the host's, tunnelling, recrossing, expansion, melting and changes of phase. The theory fails where a barrier is under a few kT, and an error of 0.1 eV is 0.75 decades at 400 °C. The activation energy and D₀ are those of the tangent to ln D against 1/kT. The permeability is the interstitials' steady flux times a film's thickness, with 1 bar of each named gas on one side and no guest on the other. It assumes a dilute solution, surfaces in equilibrium with the gases, and that no compound of the guest forms, so under a reactive gas it's only a coefficient, to be scaled down to the guest's real activity. A relaxation volume is the defect's swelling of the crystal at a fixed shape: the rise in the cell's pressure times its volume, over the bulk modulus for an even scaling of the perfect crystal. A free crystal's can differ much where the crystal is anisotropic or its atoms shift under pressure, and a small one even in sign. The strain energy is roughly what the even swelling would release, and hasn't been taken off.", "known_errors": "The main method was set against measurements of B, C, N or O in metals, few of which are the metals of chips: 17 activation energies were off by 11% on average (0.16 eV, at worst 0.59, and 8 too high), and their changes between hosts by 43%, with the right sign in 26 of the 27 large ones; 14 diffusivities were off by 1.3 decades on average (at worst 2.8, and 2 too high). That missed our marks for the diffusivities. Any other quantity here is unchecked. In tests, a still finer mesh moved barriers by up to 0.04 eV (3%) in eight cases, harder datasets at 600 eV by up to 0.01 eV (1%) in six, and a self-consistent density by as much in five. The fine mesh's own correction can be 0.2 eV (about 10%), so the path that the coarse one chose may not be quite the lowest. The cell's size wasn't tested. Relaxation volumes come from the coarse mesh, and were up to 12% off for five interstitials, and probably about 20% for copper's vacancy, though one doubtful test gave 50%. A hop that seemed to lie well under the highest had only one single point, which can miss its top.", "host": {"name": "Ti", "structure": "hexagonal close-packed", "space_group": "P6_3/mmc (194)", "r²SCAN lattice constants, Å": [2.939, 2.939, 4.644], "r²SCAN bulk modulus, under a uniform stretch with no relaxation, GPa": 117, "supercell": "96 sites, about 12 Å or more from their images"}, "values": {"migration barrier within the (0 0 1) plane, eV": {"static": {"r²SCAN": 1.98, "r²SCAN+rVV10": 1.99, "PBEsol": 1.74, "RPBE": 1.85}, "with zero-point energies": {"r²SCAN": 1.95, "r²SCAN+rVV10": 1.95, "PBEsol": 1.7, "RPBE": 1.81}}, "migration barrier in all three dimensions, eV": {"static": {"r²SCAN": 2.13, "r²SCAN+rVV10": 2.14, "PBEsol": 1.95, "RPBE": 2.02}, "with zero-point energies": {"r²SCAN": 2.09, "r²SCAN+rVV10": 2.1, "PBEsol": 1.91, "RPBE": 1.99}}, "agreement": "r²SCAN, r²SCAN+rVV10, PBEsol and RPBE put the lowest static barrier from 1.74 to 1.99 eV, a spread of 13% of r²SCAN's value.", "diffusivity in the fastest direction": {"direction, in r²SCAN at 400 °C": "within the (0 0 1) plane", "log₁₀ D, with D in m²/s": {"100 °C": {"r²SCAN": -32.6, "r²SCAN+rVV10": -32.7, "PBEsol": -29.3, "RPBE": -30.8}, "400 °C": {"r²SCAN": -20.7, "r²SCAN+rVV10": -20.8, "PBEsol": -18.9, "RPBE": -19.7}, "800 °C": {"r²SCAN": -15.2, "r²SCAN+rVV10": -15.3, "PBEsol": -14.1, "RPBE": -14.6}}, "activation energy at 400 °C, eV": {"r²SCAN": 1.98, "r²SCAN+rVV10": 1.98, "PBEsol": 1.73, "RPBE": 1.84}, "log₁₀ D₀ at 400 °C, with D₀ in m²/s": {"r²SCAN": -5.9, "r²SCAN+rVV10": -5.9, "PBEsol": -5.9, "RPBE": -5.9}}, "diffusivity in the slowest direction": {"direction, in r²SCAN at 400 °C": "along [0 0 1]", "log₁₀ D, with D in m²/s": {"100 °C": {"r²SCAN": -34.5, "r²SCAN+rVV10": -34.6, "PBEsol": -32.1, "RPBE": -33.1}, "400 °C": {"r²SCAN": -21.8, "r²SCAN+rVV10": -21.8, "PBEsol": -20.4, "RPBE": -20.9}, "800 °C": {"r²SCAN": -15.8, "r²SCAN+rVV10": -15.8, "PBEsol": -15.0, "RPBE": -15.3}}, "activation energy at 400 °C, eV": {"r²SCAN": 2.12, "r²SCAN+rVV10": 2.13, "PBEsol": 1.94, "RPBE": 2.02}, "log₁₀ D₀ at 400 °C, with D₀ in m²/s": {"r²SCAN": -5.8, "r²SCAN+rVV10": -5.8, "PBEsol": -5.8, "RPBE": -5.8}}, "log₁₀ of the permeability in the fastest direction, in atoms m⁻¹ s⁻¹": {"under CH₄ and H₂": {"100 °C": {"r²SCAN": 14.8, "r²SCAN+rVV10": 16.3, "PBEsol": 14.6, "RPBE": 11.6}, "400 °C": {"r²SCAN": 20.7, "r²SCAN+rVV10": 21.5, "PBEsol": 20.5, "RPBE": 18.9}, "800 °C": {"r²SCAN": 23.7, "r²SCAN+rVV10": 24.2, "PBEsol": 23.6, "RPBE": 22.5}}}}, "the lowest form, in r²SCAN": {"form": "The guest lies 2.05 Å from the nearest site, which is one of Ti.", "guest's nearest atoms' distances, Å": {"Ti": [2.09, 2.09, 2.09, 2.09, 2.09, 2.09]}, "guest's Bader charge, e": -2.19, "guest's Bader volume, Å³": 13.1, "quanta of the guest's vibrations, meV": [72, 72, 75], "relaxation volume, Å³": 7.7, "strain energy of the fixed cell, eV": 0.01, "atoms around the guest (x y z from it, Å)": "Ti 0.00 1.70 -1.21; Ti -1.47 -0.85 -1.21; Ti 1.47 -0.85 -1.21; Ti -1.47 0.85 1.21; Ti 1.47 0.85 1.21; Ti 0.00 -1.70 1.21; Ti -2.96 1.71 -1.19; Ti 2.96 1.71 -1.19"}, "the highest saddle for travel within the (0 0 1) plane, in r²SCAN": {"on a hop in which": "the guest moves 1.45 Å", "form": "The guest lies 1.47 Å from the nearest site, which is one of Ti.", "guest's nearest atoms' distances, Å": {"Ti": [2.02, 2.02, 2.17, 2.17, 2.29, 2.29]}, "guest's Bader charge, e": -2.18, "guest's Bader volume, Å³": 14.0, "quanta of the guest's vibrations across the path, meV": [62, 80], "relaxation volume, Å³": 7.9, "strain energy of the fixed cell, eV": 0.01, "atoms around the guest (x y z from it, Å)": "Ti -0.32 -1.15 -1.63; Ti -0.32 1.15 1.63; Ti 1.14 1.53 -1.04; Ti 1.14 -1.53 1.04; Ti -1.61 1.35 -0.92; Ti -1.61 -1.35 0.92; Ti 2.70 -0.91 -1.20; Ti 2.70 0.91 1.20"}, "the highest saddle for travel in all three dimensions, in r²SCAN": {"on a hop in which": "the guest moves 1.66 Å", "form": "The guest lies 1.53 Å from the nearest site, which is one of Ti.", "guest's nearest atoms' distances, Å": {"Ti": [1.99, 1.99, 2.15, 2.21, 2.38, 2.58]}, "guest's Bader charge, e": -2.03, "guest's Bader volume, Å³": 13.9, "quanta of the guest's vibrations across the path, meV": [58, 86], "relaxation volume, Å³": 7.9, "strain energy of the fixed cell, eV": 0.01, "atoms around the guest (x y z from it, Å)": "Ti 0.99 1.68 -0.42; Ti -0.96 -1.70 -0.42; Ti -0.82 0.47 1.93; Ti 1.85 -1.07 -0.58; Ti -2.04 1.18 -0.36; Ti -0.53 0.31 -2.50; Ti 2.16 0.48 1.83; Ti 0.66 -2.11 1.83"}, "path": {"about": "These hops can be repeated without end, with any steps between forms that differ by under 0.35 Å, which are taken to have no barrier and aren't listed. Energies here are r²SCAN's with the quicker settings, which can be 0.1 eV or more off, over form A, which is the lowest. A form with no energy wasn't fully relaxed in DFT, and its shape may be a learned potential's.", "forms": {"A": {"energy, eV": 0.0, "form": "The guest lies 2.05 Å from the nearest site, which is one of Ti.", "guest's nearest atoms' distances, Å": {"Ti": [2.09, 2.09, 2.09, 2.09, 2.09, 2.09]}}, "B": {"energy, eV": null, "form": "The guest lies 1.43 Å from the nearest site, which is one of Ti.", "guest's nearest atoms' distances, Å": {"Ti": [2.0, 2.0, 2.2, 2.2, 2.21, 2.21]}}}, "hops": [{"from": "A", "to": "B", "in which": "the guest moves 1.45 Å", "top, eV": 1.87}, {"from": "B", "to": "A", "in which": "the guest moves 1.45 Å", "top, eV": 1.87}]}, "run_times": ["a perfect crystal, relaxed in r²SCAN in VASP, 4 runs (2 atoms): 49 to 251 s each on 32 vCPUs (AMD EPYC, Intel Xeon).", "a perfect crystal, relaxed in PBEsol in VASP, 3 runs (2 atoms): 49 to 151 s each on 32 vCPUs (AMD EPYC).", "a perfect crystal, relaxed in RPBE in VASP, 3 runs (2 atoms): 35 to 138 s each on 32 vCPUs (AMD EPYC, Intel Xeon).", "a perfect crystal, relaxed in r²SCAN+rVV10 in VASP, 3 runs (2 atoms): 68 to 262 s each on 32 vCPUs (AMD EPYC).", "a reference gas, relaxed in r²SCAN in VASP, with its vibrations, 2 runs (2 to 5 atoms): 197 to 443 s each on 16 vCPUs (AMD EPYC).", "a reference gas, relaxed in PBEsol in VASP, with its vibrations, 2 runs (2 to 5 atoms): 195 to 223 s each on 16 vCPUs (AMD EPYC).", "a reference gas, relaxed in RPBE in VASP, with its vibrations, 2 runs (2 to 5 atoms): 90 to 269 s each on 16 vCPUs (AMD EPYC, Intel Xeon).", "a reference gas, relaxed in r²SCAN+rVV10 in VASP, with its vibrations, 2 runs (2 to 5 atoms): 550 to 2,214 s each on 16 vCPUs (AMD EPYC).", "single points in r²SCAN and r²SCAN+rVV10 in VASP, with Bader charges by critic2, and r²SCAN's levels on the fine mesh, 4 runs (96 to 97 atoms): 5,446 to 13,582 s each on 32 vCPUs (AMD EPYC, Intel Xeon).", "a PBEsol single point in VASP, on the coarse mesh, 4 runs (96 to 97 atoms): 805 to 1,323 s each on 16 vCPUs (AMD EPYC, Intel Xeon).", "a RPBE single point in VASP, on the coarse mesh, 4 runs (96 to 97 atoms): 968 to 1,522 s each on 16 vCPUs (AMD EPYC).", "a search for forms and paths with the learned potential PET-OMat-S 1.0, which only proposes structures (97 atoms): 344 s on 8 vCPUs (AMD EPYC).", "a search for forms and paths with the learned potential PET-MAD-S 1.6, which only proposes structures (97 atoms): 896 s on 8 vCPUs (AMD EPYC).", "the choice of the next runs, with any further paths from the learned potential PET-OMat-S 1.0, 4 runs: 2 to 3 s each on 4 vCPUs (AMD EPYC, Intel Xeon).", "a r²SCAN single point in VASP, to screen a proposed structure, 10 runs (97 atoms): 768 to 1,912 s each on 16 vCPUs (AMD EPYC, Intel Xeon).", "a r²SCAN relaxation in VASP, with the guest's force constants (97 atoms): 2,462 s on 32 vCPUs (AMD EPYC).", "a r²SCAN search for a saddle in VASP, with the guest's force constants and a descent to its ends, 2 runs (97 atoms): 7,228 to 8,594 s each on 32 vCPUs (AMD EPYC).", "PBEsol single points in VASP, with and without spin, 2 runs (97 atoms): 1,998 to 2,347 s each on 16 vCPUs (AMD EPYC)."]}